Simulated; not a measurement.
{"formula": "Fr2RbAs", "space_group": "P6_3/mmc", "property": "band gap", "method": {"name": "HSE06, without phonons or spin–orbit coupling, but for the values that name the coupling", "program": "dft", "known_error": "In our tests on 27 semiconductors to which it gave under 1 eV, HSE06 missed the measured gap by 0.2 eV on average."}, "notes": ["The change that spin–orbit coupling makes to the gap is from HSE06 made self-consistent with it.", "The remaining notes are on the crystal's structure and ground state.", "Nearly all the compounds of Fr from which the hull is built are copies of like elements' compounds, so a missing competing phase is likelier than usual."], "caution": "Some of these results are doubtful; see the notes after them.", "values": {"band_gap_eV": 0.13, "gap_type": "indirect", "valence_top_at": "M", "conduction_bottom_at": "Γ", "least_direct_gap_eV": 0.37, "least_direct_gap_at": "Γ", "band_gap_with_spin_orbit_eV": 0.14, "least_direct_gap_with_spin_orbit_eV": 0.28}, "structure": {"cell": {"a": 6.096, "c": 11.711}, "sites": [["Fr", "4f", "1/3", "2/3", 0.5836], ["Rb", "2b", 0, 0, 0.25], ["As", "2c", "1/3", "2/3", 0.25]], "relaxed_in": "r²SCAN+rVV10", "starting_structure": "a guess, made by putting other elements into another crystal's structure, with its cell estimated from like compounds, by learned potentials and a fit to DFT's volumes"}, "ground_state": {"method": "r²SCAN+rVV10", "program": "dft", "energy_above_hull_meV_per_atom": 0, "band_gap_eV": 0.0, "band_gap_with_spin_orbit_eV": 0.0, "magnetic_order": "none"}, "notes_on_the_results": {"notes": ["In so narrow a gap the coupling may have inverted the bands, which this calculation doesn't check.", "The remaining notes are on the crystal's structure and ground state.", "The ground state's bands, in r²SCAN+rVV10, touch or overlap only slightly, and that functional can close a real gap.", "Spin–orbit coupling takes the ground state's density of states at the Fermi level from 0.04 to 0.15 per eV per atom."]}, "run_times": {"this_property": ["HSE06 single point with band energies, 4 runs (8 atoms): from 26 s (32 k-points, bands at 3 k-points) to 43 s (75 k-points, bands at 6 k-points) on 32 vCPUs (Intel Xeon), summing to 2.1 min.", "HSE06 single point with band energies, 2 runs (8 atoms, 18 k-points, bands at 3 k-points): 17 to 28 s each on 16 vCPUs (Intel Xeon).", "HSE06+SOC single point (8 atoms, 32 k-points): 61 min on 32 vCPUs (Intel Xeon).", "HSE06+SOC single point with band energies, 2 runs (8 atoms, 32 k-points, bands at 3 k-points): 4.0 to 4.7 h each on 16 vCPUs (Intel Xeon).", "Together these used 173 vCPU-hours."]}}